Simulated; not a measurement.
{"material": "P6₃/mmc Al₅C₃N(0001) on P6₃/mmc BaAgSb(0001)", "family": "junctions of semiconductors and insulators", "design": {"substrate": "BaAgSb", "film": "Al5C3N", "fit": 1}, "method": "One abrupt interface between two stoichiometric slabs in vacuum, at 0 K, with the film strained to the substrate. Indices are on the axes of each space group's standard setting. Each crystal was relaxed beforehand in r²SCAN+rVV10 in VASP. The learned potential PET-MAD ranked its faces and endings, and with D3 chose the arrangement, and but for magnetic metals and some other magnets set the film's thinning and inner displacements and each slab's far face, which DFT holds as they are. r²SCAN+rVV10 in our DFT code (PAW, 480 eV, dipole correction) relaxed up to 6 Å on each side of the interface, and the same atoms of each slab alone, for up to three pairs of endings. The values are those of the pair with the highest work of separation less the cost of its two cuts, which is the potential's less what the bare slabs gain in DFT. Band edges are those of the unstrained bulk crystals in HSE06, plus any spin–orbit shift from r²SCAN in VASP, lined up by the atoms' potentials in each slab's middle, and followed to the interface along any field there.", "check_against_measurements": {"summary": "The valence offsets were compared with published measurements on 103 pairs, whatever face was measured, and the conduction offsets on 40, many of them derived from measured gaps. They were 0.91 and 0.93 eV off (root mean square). Half of the valence offsets were within 0.38 eV, but 19 missed by over 1 eV, and the worst by 3.9 eV. Sorted afterwards, those with a face that is said to be made neutral by a partly filled plane, or with a warning of a field, did no better than predicting no change, and those with a gap of over 6 eV were about 1.2 eV off. The work and the dipole are unchecked. About a fifth of the library was added after this comparison: most of its magnets, ordered alloys and semimetals, every crystal of over 24 atoms, and those with Pr, Nd or a noble gas.", "properties": {"valence offset": {"bar": "missed, with a mean error in a change of 0.92 eV, against a bar of 0.35 and 1.76 for predicting no change", "least_change_taken_as_resolved": "0.95 eV"}, "conduction offset": {"bar": "missed, with a mean error in a change of 0.70 eV, against a bar of 0.35 and 1.42 for predicting no change", "least_change_taken_as_resolved": "0.95 eV"}}}, "warnings": ["Nothing tests how far the two crystals would react in time, or whether this interface could be grown. Other faces, endings or oxygen contents can give very different values."], "caution": "Some of these results are doubtful; see the notes after them.", "substrate": {"formula": "BaAgSb", "space_group": "P6_3/mmc", "lattice_lengths_A": [4.844, 4.844, 9.208], "face": "(0001)", "cells_in_the_ending": 2, "outer_planes_before_relaxing": "Ba, Ag₂Sb₂ at 2.3 Å", "on_the_relaxed_bare_face": "each element's outermost atom lies at a depth of 0.0 Å for Ba, 1.7 Å for Sb and 1.8 Å for Ag", "hse06_gap_eV": 0.35, "r2scan_rvv10_gap_without_spin_orbit_coupling_eV": 0.26, "spin_orbit_coupling_included": true, "bare_ionisation_energy_eV": 1.1, "bare_electron_affinity_eV": 0.75}, "film": {"formula": "Al5C3N", "space_group": "P6_3/mmc", "lattice_lengths_A": [3.322, 3.322, 20.757], "face": "(0001)", "cells_in_the_ending": 1, "outer_planes_before_relaxing": "AlC, Al at 2.2 Å", "on_the_relaxed_bare_face": "each element's outermost atom lies at a depth of 0.0 Å for Al, 0.3 Å for C and 8.5 Å for N", "note": "The lattice lengths are the unstrained crystal's, and the bare levels the strained film's.", "hse06_gap_eV": 2.3, "r2scan_rvv10_gap_without_spin_orbit_coupling_eV": 1.8, "spin_orbit_coupling_included": false, "bare_ionisation_energy_eV": 4.46, "bare_electron_affinity_eV": 2.16}, "fit": "9 cells of Al₅C₃N(0001) on 4 of BaAgSb(0001), with [1-210] along [11-20], in 81.3 Å² and 222 atoms; the film is strained by −2.8% and −2.8% in the plane and +1.3% along its normal", "values": {"valence_offset_eV": -2.4, "conduction_offset_eV": -0.45, "work_of_separation_J_per_m2": 0.41, "shortest_distance_across_A": 3.05, "interface_dipole_eV": 0.96, "alignment": "a broken gap (type III), with the lower conduction edge in Al₅C₃N and the higher valence edge in BaAgSb"}, "standard_errors": {"valence_offset_eV": 0.2, "conduction_offset_eV": 0.2, "interface_dipole_eV": 0.2}, "definitions": {"valence_offset_eV": "The film's valence edge less the substrate's.", "conduction_offset_eV": "The film's conduction edge less the substrate's.", "work_of_separation_J_per_m2": "The energy to part the interface into two relaxed slabs, with the film still strained.", "shortest_distance_across_A": "The shortest distance between an atom of the substrate and one of the film.", "interface_dipole_eV": "How far joining raises the film's levels against the substrate's, from where a common vacuum level puts them.", "standard_errors": "Rough allowances for tied endings, a field in a slab, charge in r²SCAN's bands or a semimetal's gap on the k-mesh. They aren't statistical, and leave out the method's own error."}, "search": ["the learned potential PET-MAD, with D3's dispersion, relaxed 32 placings of 2 pairs of endings, and has a work of separation of 0.49 J/m² for this one", "BaAgSb(0001) is made neutral by a partly filled outer plane, and ends, before relaxing and in 2 cells of its face, in Ba, Ag₂Sb₂ at 2.3 Å", "Al₅C₃N ends, before relaxing and in one cell of its face, in AlC, Al at 2.2 Å"], "other_endings": ["in the same DFT with Al₅C₃N ending in AlN, AlC at 2.1 Å, which ranks 0.05 J/m² behind: valence offset −2.79 eV, conduction offset −0.84 eV, dipole +1.03 eV and work of separation 0.37 J/m², with a bare ionisation energy of 4.92 eV for Al₅C₃N and N–Ba nearest across (its joined cell's furthest atom, of Ba, moved 0.36 Å; less sure, for a field in a slab and charge in r²SCAN's own bands)"], "bonding": "shortest distance across 3.05 Å (Al–Ba, the film's atom first); contacts within 1.17 times their covalent radii and 0.7 Å of both atoms' shortest: Al–Ba 4.9 per nm² at 3.05–3.47 Å, C–Ba 2.5 per nm² at 3.24–3.28 Å", "structure": {"cell_A": [[-9.688, 0.0, 0.0], [4.844, -8.39, 0.0], [0.0, 0.0, 57.6]], "symbols": "Ba Ag Sb Ag Sb Ba Ba Ag Sb Ag Sb Ba Ba Ag Sb Ag Sb Ba Ba Ag Sb Ag Sb Ba Ba Ag Sb Ag Sb Ba Ba Ag Sb Ag Sb Ba Ba Ag Sb Ag Sb Ba Ba Ag Sb Ag Sb Ba Ba Ag Sb Ag Sb Ba Ba Ag Sb Ag Sb Ba Al N Al C Al C Al C Al Al N Al C Al C Al C Al Al N Al C Al C Al C Al Al N Al C Al C Al C Al Al N Al C Al C Al C Al Al N Al C Al C Al C Al Al N Al C Al C Al C Al Al N Al C Al C Al C Al Al N Al C Al C Al C Al Al N Al C Al C Al C Al Al N Al C Al C Al C Al Al N Al C Al C Al C Al Al N Al C Al C Al C Al Al N Al C Al C Al C Al Al N Al C Al C Al C Al Al N Al C Al C Al C Al Al N Al C Al C Al C Al Al N Al C Al C Al C Al", "substrate_atoms": 60, "positions_from_the_learned_potential_A": [[2.3, -4.26, 6.85], [-0.05, -2.82, 8.92], [-2.41, -1.39, 8.88], [-2.36, -6.95, 8.68], [-4.84, -5.59, 8.64], [-7.24, -4.18, 11.1], [-2.45, -4.21, 11.05], [-2.42, -1.4, 13.39], [-0.0, -2.8, 13.39], [-4.84, -5.59, 13.39], [-2.42, -6.99, 13.39], [2.42, -4.2, 15.69], [-2.42, -4.2, 15.69], [-0.0, -2.8, 17.99], [-2.42, -1.4, 17.99], [-2.42, -6.99, 17.99], [-4.84, -5.59, 17.99], [2.42, -4.2, 20.29], [-2.42, -4.2, 20.29], [-2.42, -1.4, 22.6], [-0.0, -2.8, 22.6], [-4.84, -5.59, 22.6], [-2.42, -6.99, 22.6], [2.39, -4.2, 24.98], [-2.4, -4.19, 24.92], [0.07, -2.76, 27.34], [-2.4, -1.41, 27.24], [-2.47, -7.02, 27.13], [-4.86, -5.61, 27.13], [-2.54, -4.25, 29.19], [-0.12, -0.07, 6.85], [2.38, -7.02, 8.92], [0.01, -5.59, 8.88], [-4.78, -2.76, 8.68], [-7.26, -1.4, 8.64], [-4.82, -8.38, 11.1], [-4.87, -0.01, 11.05], [-0.0, -5.59, 13.39], [2.42, -6.99, 13.39], [-7.27, -1.4, 13.39], [-4.84, -2.8, 13.39], [0.0, 0.0, 15.69], [-4.84, 0.0, 15.69], [2.42, -6.99, 17.99], [-0.0, -5.59, 17.99], [-4.84, -2.8, 17.99], [-7.27, -1.4, 17.99], [0.0, 0.0, 20.29], [-4.84, 0.0, 20.29], [-0.0, -5.59, 22.6], [2.42, -6.99, 22.6], [-7.27, -1.4, 22.6], [-4.84, -2.8, 22.6], [-0.02, -0.03, 24.98], [0.01, -8.38, 24.92], [2.47, -6.97, 27.27], [-0.0, -5.57, 27.26], [-4.89, -2.83, 27.13], [-7.25, -1.39, 27.17], [-4.82, -0.0, 29.19], [3.56, -6.42, 50.61], [-4.51, -7.35, 50.75], [-4.51, -7.35, 48.69], [3.56, -6.41, 48.35], [3.56, -6.41, 46.44], [-4.52, -7.35, 45.44], [3.56, -8.28, 44.44], [3.56, -8.28, 42.52], [-4.51, -7.35, 42.21], [3.56, -8.28, 40.18], [-4.51, -7.35, 40.18], [-4.51, -7.35, 38.16], [3.56, -8.28, 37.84], [3.57, -8.29, 35.94], [-4.52, -7.37, 34.96], [3.58, -6.41, 33.94], [3.58, -6.41, 32.01], [-4.52, -7.35, 31.68], [-2.9, -0.82, 50.61], [-1.29, -1.76, 50.75], [-1.28, -1.75, 48.69], [-2.9, -0.82, 48.35], [-2.9, -0.82, 46.44], [-1.29, -1.75, 45.44], [-2.9, -2.69, 44.44], [-2.9, -2.69, 42.52], [-1.28, -1.76, 42.21], [-2.9, -2.69, 40.18], [-1.29, -1.75, 40.18], [-1.28, -1.76, 38.16], [-2.9, -2.69, 37.84], [-2.89, -2.69, 35.93], [-1.28, -1.75, 34.93], [-2.88, -0.82, 33.93], [-2.91, -0.83, 31.96], [-1.28, -1.74, 31.68], [-4.51, -3.62, 50.61], [-2.9, -4.55, 50.75], [-2.9, -4.55, 48.69], [-4.51, -3.62, 48.35], [-4.51, -3.62, 46.44], [-2.9, -4.55, 45.44], [-4.52, -5.48, 44.44], [-4.51, -5.48, 42.52], [-2.9, -4.55, 42.21], [-4.52, -5.48, 40.18], [-2.9, -4.55, 40.18], [-2.9, -4.55, 38.16], [-4.51, -5.48, 37.84], [-4.52, -5.49, 35.95], [-2.89, -4.55, 34.87], [-4.59, -3.62, 34.0], [-4.53, -3.65, 32.05], [-2.91, -4.57, 32.16], [0.33, -6.42, 50.61], [1.94, -7.35, 50.75], [1.94, -7.35, 48.69], [0.33, -6.41, 48.35], [0.33, -6.41, 46.44], [1.94, -7.35, 45.44], [0.33, -8.28, 44.44], [0.33, -8.28, 42.52], [1.94, -7.35, 42.21], [0.33, -8.28, 40.18], [1.94, -7.35, 40.18], [1.94, -7.35, 38.16], [0.33, -8.28, 37.84], [0.33, -8.29, 35.93], [1.95, -7.35, 34.92], [0.35, -6.4, 33.94], [0.33, -6.43, 31.97], [1.98, -7.34, 31.79], [-6.13, -0.82, 50.61], [-4.51, -1.76, 50.75], [-4.51, -1.75, 48.69], [-6.13, -0.82, 48.35], [-6.13, -0.82, 46.44], [-4.52, -1.75, 45.44], [-6.13, -2.69, 44.44], [-6.13, -2.69, 42.52], [-4.51, -1.76, 42.21], [-6.13, -2.69, 40.18], [-4.51, -1.75, 40.18], [-4.51, -1.76, 38.16], [-6.13, -2.69, 37.84], [-6.15, -2.69, 35.95], [-4.52, -1.76, 34.92], [-6.16, -0.85, 33.94], [-6.13, -0.83, 31.97], [-4.52, -1.8, 31.89], [1.94, -3.62, 50.61], [-6.13, -4.55, 50.75], [-6.13, -4.55, 48.69], [1.94, -3.62, 48.35], [1.94, -3.62, 46.44], [-6.13, -4.55, 45.44], [1.94, -5.48, 44.44], [1.94, -5.48, 42.52], [-6.13, -4.55, 42.21], [1.94, -5.48, 40.18], [-6.13, -4.55, 40.18], [-6.13, -4.55, 38.16], [1.94, -5.48, 37.84], [1.95, -5.48, 35.94], [-6.14, -4.56, 34.96], [1.95, -3.62, 33.91], [1.95, -3.62, 31.95], [-6.13, -4.56, 31.68], [-2.9, -6.42, 50.61], [-1.29, -7.35, 50.75], [-1.28, -7.35, 48.69], [-2.9, -6.41, 48.35], [-2.9, -6.41, 46.44], [-1.29, -7.35, 45.44], [-2.9, -8.28, 44.44], [-2.9, -8.28, 42.52], [-1.28, -7.35, 42.21], [-2.9, -8.28, 40.18], [-1.29, -7.35, 40.18], [-1.28, -7.35, 38.16], [-2.9, -8.28, 37.84], [-2.9, -8.31, 35.95], [-1.28, -7.36, 34.91], [-2.94, -6.49, 34.0], [-2.93, -6.42, 32.07], [-1.32, -7.33, 31.92], [0.33, -0.82, 50.61], [-7.74, -1.76, 50.75], [-7.74, -1.75, 48.69], [0.33, -0.82, 48.35], [0.33, -0.82, 46.44], [-7.74, -1.75, 45.44], [0.33, -2.69, 44.44], [0.33, -2.69, 42.52], [-7.74, -1.76, 42.21], [0.33, -2.69, 40.18], [-7.74, -1.75, 40.18], [-7.74, -1.76, 38.16], [0.33, -2.69, 37.84], [0.35, -2.68, 35.94], [-7.75, -1.76, 34.93], [0.34, -0.82, 33.91], [0.34, -0.82, 31.96], [-7.75, -1.76, 31.64], [-1.29, -3.62, 50.61], [0.33, -4.55, 50.75], [0.33, -4.55, 48.69], [-1.28, -3.62, 48.35], [-1.28, -3.62, 46.44], [0.33, -4.55, 45.44], [-1.29, -5.48, 44.44], [-1.28, -5.48, 42.52], [0.33, -4.55, 42.21], [-1.29, -5.48, 40.18], [0.33, -4.55, 40.18], [0.33, -4.55, 38.16], [-1.28, -5.48, 37.84], [-1.28, -5.48, 35.93], [0.34, -4.55, 34.93], [-1.2, -3.58, 33.94], [-1.29, -3.62, 31.97], [0.34, -4.56, 31.67]], "relaxed_positions_A": [[2.3, -4.26, 6.85], [-0.05, -2.82, 8.92], [-2.41, -1.39, 8.88], [-2.36, -6.95, 8.68], [-4.84, -5.59, 8.64], [-7.24, -4.18, 11.1], [-2.45, -4.21, 11.05], [-2.42, -1.4, 13.39], [0.0, -2.8, 13.39], [-4.84, -5.59, 13.39], [-2.42, -6.99, 13.39], [2.42, -4.2, 15.69], [-2.42, -4.2, 15.69], [0.0, -2.8, 17.99], [-2.42, -1.4, 17.99], [-2.42, -6.99, 17.99], [-4.84, -5.59, 17.99], [2.42, -4.2, 20.29], [-2.42, -4.2, 20.29], [-2.42, -1.4, 22.6], [0.0, -2.8, 22.6], [-4.84, -5.59, 22.6], [-2.42, -6.99, 22.6], [2.41, -4.19, 24.95], [-2.4, -4.19, 24.87], [0.06, -2.77, 27.35], [-2.36, -1.39, 27.27], [-2.45, -7.03, 27.12], [-4.85, -5.61, 27.11], [-2.52, -4.25, 29.03], [-0.12, -0.07, 6.85], [2.38, -7.02, 8.92], [0.01, -5.59, 8.88], [-4.78, -2.76, 8.68], [-7.26, -1.4, 8.64], [-4.82, -8.38, 11.1], [-4.87, -0.01, 11.05], [0.0, -5.59, 13.39], [2.42, -6.99, 13.39], [-7.27, -1.4, 13.39], [-4.84, -2.8, 13.39], [0.0, 0.0, 15.69], [-4.84, 0.0, 15.69], [2.42, -6.99, 17.99], [0.0, -5.59, 17.99], [-4.84, -2.8, 17.99], [-7.27, -1.4, 17.99], [0.0, 0.0, 20.29], [-4.84, 0.0, 20.29], [0.0, -5.59, 22.6], [2.42, -6.99, 22.6], [-7.27, -1.4, 22.6], [-4.84, -2.8, 22.6], [0.01, -0.03, 24.95], [0.01, -8.39, 24.88], [2.48, -6.97, 27.25], [0.05, -5.57, 27.3], [-4.88, -2.82, 27.1], [-7.27, -1.41, 27.32], [-4.82, -0.01, 29.08], [3.55, -6.42, 50.62], [-4.52, -7.36, 50.76], [-4.52, -7.35, 48.7], [3.56, -6.42, 48.36], [3.56, -6.42, 46.45], [-4.52, -7.35, 45.45], [3.55, -8.28, 44.45], [3.56, -8.29, 42.54], [-4.52, -7.35, 42.22], [3.55, -8.29, 40.2], [-4.52, -7.35, 40.2], [-4.52, -7.36, 38.17], [3.56, -8.29, 37.86], [3.56, -8.29, 35.94], [-4.52, -7.36, 34.96], [3.57, -6.41, 33.94], [3.57, -6.41, 32.02], [-4.53, -7.36, 31.66], [-2.9, -0.83, 50.62], [-1.29, -1.76, 50.76], [-1.29, -1.76, 48.7], [-2.9, -0.83, 48.36], [-2.9, -0.83, 46.45], [-1.29, -1.76, 45.45], [-2.91, -2.69, 44.45], [-2.9, -2.69, 42.54], [-1.29, -1.76, 42.22], [-2.9, -2.69, 40.2], [-1.29, -1.76, 40.2], [-1.29, -1.76, 38.17], [-2.9, -2.69, 37.86], [-2.9, -2.7, 35.93], [-1.28, -1.76, 34.93], [-2.89, -0.82, 33.93], [-2.91, -0.82, 31.99], [-1.28, -1.74, 31.64], [-4.52, -3.63, 50.62], [-2.9, -4.56, 50.76], [-2.9, -4.56, 48.7], [-4.52, -3.62, 48.36], [-4.52, -3.62, 46.45], [-2.9, -4.56, 45.45], [-4.52, -5.49, 44.45], [-4.52, -5.49, 42.54], [-2.9, -4.56, 42.22], [-4.52, -5.49, 40.2], [-2.9, -4.56, 40.2], [-2.9, -4.56, 38.17], [-4.52, -5.49, 37.86], [-4.52, -5.49, 35.95], [-2.9, -4.55, 34.92], [-4.57, -3.62, 33.98], [-4.54, -3.64, 32.05], [-2.92, -4.57, 32.04], [0.32, -6.42, 50.62], [1.94, -7.36, 50.76], [1.94, -7.35, 48.7], [0.33, -6.42, 48.36], [0.33, -6.42, 46.45], [1.94, -7.35, 45.45], [0.32, -8.28, 44.45], [0.33, -8.29, 42.54], [1.94, -7.35, 42.22], [0.32, -8.29, 40.2], [1.94, -7.35, 40.2], [1.94, -7.36, 38.17], [0.33, -8.29, 37.86], [0.32, -8.29, 35.94], [1.94, -7.35, 34.94], [0.34, -6.41, 33.93], [0.32, -6.43, 31.99], [1.97, -7.33, 31.76], [-6.13, -0.83, 50.62], [-4.52, -1.76, 50.76], [-4.52, -1.76, 48.7], [-6.13, -0.83, 48.36], [-6.13, -0.83, 46.45], [-4.52, -1.76, 45.45], [-6.14, -2.69, 44.45], [-6.13, -2.69, 42.54], [-4.52, -1.76, 42.22], [-6.13, -2.69, 40.2], [-4.52, -1.76, 40.2], [-4.52, -1.76, 38.17], [-6.13, -2.69, 37.86], [-6.15, -2.69, 35.95], [-4.52, -1.76, 34.94], [-6.16, -0.84, 33.92], [-6.13, -0.83, 31.97], [-4.52, -1.79, 31.84], [1.94, -3.63, 50.62], [-6.13, -4.56, 50.76], [-6.13, -4.56, 48.7], [1.94, -3.62, 48.36], [1.94, -3.62, 46.45], [-6.13, -4.56, 45.45], [1.94, -5.49, 44.45], [1.94, -5.49, 42.54], [-6.13, -4.56, 42.22], [1.94, -5.49, 40.2], [-6.13, -4.56, 40.2], [-6.13, -4.56, 38.17], [1.94, -5.49, 37.86], [1.94, -5.48, 35.94], [-6.14, -4.56, 34.96], [1.94, -3.62, 33.89], [1.94, -3.62, 31.96], [-6.14, -4.56, 31.65], [-2.9, -6.42, 50.62], [-1.29, -7.36, 50.76], [-1.29, -7.35, 48.7], [-2.9, -6.42, 48.36], [-2.9, -6.42, 46.45], [-1.29, -7.35, 45.45], [-2.91, -8.28, 44.45], [-2.9, -8.29, 42.54], [-1.29, -7.35, 42.22], [-2.9, -8.29, 40.2], [-1.29, -7.35, 40.2], [-1.29, -7.36, 38.17], [-2.9, -8.29, 37.86], [-2.91, -8.3, 35.95], [-1.29, -7.36, 34.94], [-2.93, -6.47, 33.99], [-2.94, -6.43, 32.07], [-1.32, -7.33, 31.85], [0.32, -0.83, 50.62], [-7.75, -1.76, 50.76], [-7.75, -1.76, 48.7], [0.33, -0.83, 48.36], [0.33, -0.83, 46.45], [-7.75, -1.76, 45.45], [0.32, -2.69, 44.45], [0.33, -2.69, 42.54], [-7.75, -1.76, 42.22], [0.32, -2.69, 40.2], [-7.75, -1.76, 40.2], [-7.75, -1.76, 38.17], [0.33, -2.69, 37.86], [0.34, -2.69, 35.94], [-7.75, -1.76, 34.94], [0.33, -0.83, 33.9], [0.33, -0.83, 31.97], [-7.75, -1.76, 31.56], [-1.29, -3.63, 50.62], [0.32, -4.56, 50.76], [0.33, -4.56, 48.7], [-1.29, -3.62, 48.36], [-1.29, -3.62, 46.45], [0.32, -4.56, 45.45], [-1.29, -5.49, 44.45], [-1.29, -5.49, 42.54], [0.33, -4.56, 42.22], [-1.29, -5.49, 40.2], [0.32, -4.56, 40.2], [0.33, -4.56, 38.17], [-1.29, -5.49, 37.86], [-1.29, -5.48, 35.93], [0.33, -4.55, 34.93], [-1.23, -3.59, 33.92], [-1.29, -3.62, 31.96], [0.34, -4.56, 31.62]], "largest_force_eV_per_A": 0.015}, "notes_on_the_results": {"warnings": ["BaAgSb's bare levels, and so the dipole, are those of its partly filled plane, and may be far from a real surface's. So may the line-up, where the crystals hardly bond.", "In the slab of Al₅C₃N, the elements' potentials have shifted from the bulk's by amounts that differ by 0.43 eV, and their mean places its edges.", "In r²SCAN's narrower gaps the two crystals' bands overlap, so charge that passes between them may make the offsets too small."]}, "run_times": ["structure search with the learned potential PET-MAD and D3 (222 atoms): 436 s on 16 vCPUs (Intel Xeon).", "r²SCAN+rVV10 potentials and edges of a bulk crystal in our DFT code, 2 runs (6 to 18 atoms): 6 to 10 s each on 16 vCPUs (AMD EPYC).", "HSE06 band edges of a bulk crystal in our DFT code, 2 runs (6 to 18 atoms): 8 to 11 s each on 16 vCPUs (AMD EPYC).", "r²SCAN+rVV10 relaxation of a slab in our DFT code, 5 runs (60 to 222 atoms): 62 to 704 s each on 16 vCPUs (Intel Xeon).", "r²SCAN+rVV10 single point of a slab in our DFT code, 4 runs (162 to 222 atoms): 87 to 1,243 s each on 16 vCPUs (Intel Xeon).", "r²SCAN+rVV10 single point of a slab in our DFT code (60 atoms): 708 s on 16 vCPUs (Intel Xeon)."]}